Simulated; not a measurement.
{"formula": "Cs2UO2Se2", "space_group": "C2/m", "property": "phonon spectrum", "method": {"name": "harmonic phonons by finite displacements in r²SCAN+rVV10", "program": "The DFT code for the forces and phonopy 4.13 for the interpolation, with our own scripts for the force constants and sums", "known_error": "In our tests of r²SCAN on insulators without moments, the highest optical frequency at Γ, without any longitudinal shift, was typically 1.3% from the measured one (91 crystals) and the entropy at 298 K 1.2% (62), with nine in ten within about 6 and 4%, but one soft polar mode was 30% too low."}, "notes": ["The force constants are from frozen waves at 6 distinct wavevectors, on a superlattice that is at least 8 Å across.", "The LO–TO splitting is from Born charges and ε∞ found by perturbation theory with r²SCAN.", "The optical frequencies at Γ are without the shift of the longitudinal modes.", "On a superlattice under 10 Å across the displacements may be off by 5% or more, since it has few of the long waves on which they rest.", "The sums over the modes are given whether or not the crystal survives to each temperature, and leave out anharmonicity and thermal expansion.", "An instability between the calculated wavevectors could be missed, as could a weak one to a uniform strain.", "The Debye temperature is that of a Debye spectrum with the same mean frequency, and can lie far from the usual one, which rests on the sound waves.", "The dispersion's lines are in the reciprocal axes of the conventional cell, and run from Γ up to the wave that doubles the primitive cell. A point with * is interpolated, which is least sure for the lowest branches, and can make a real mode imaginary. At ζ = 0 the longitudinal modes have their shift for that direction. On a superlattice under 10 Å across, a low mode with * can be off by half or more, as one was in our test of HfVGe.", "Wavevectors q are in the reciprocal axes of the conventional cell.", "The vibrations are calculated without spin–orbit coupling, which can shift them with such heavy atoms.", "The remaining notes are on the crystal's structure and ground state.", "The gap in r²SCAN+rVV10 is typically 20 to 30% too narrow, by our tests.", "With spin–orbit coupling a gap in r²SCAN+rVV10 is usually too narrow, so it needn't be nearer the real one than the gap without."], "values": {"has_imaginary_modes": false, "highest_frequency_cm-1": 855, "optical_frequencies_at_gamma_cm-1": [50, 56, 63, 72, 73, 81, 85, 108, 131, 146, 154, 165, 205, 221, 255, 259, 751, 814], "highest_longitudinal_frequency_at_gamma_cm-1": 855, "frequencies_at_zone_boundary_cm-1": {"q = (0, 0, 1/2)": [21, 31, 50, 51, 52, 56, 61, 68, 80, 88, 109, 132, 146, 159, 173, 205, 221, 255, 273, 759, 815], "q = (1, 0, 1/2)": [25, 31, 48, 50, 52, 60, 66, 72, 80, 83, 110, 132, 146, 152, 173, 212, 220, 256, 256, 746, 844], "q = (1, 0, 0)": [30, 39, 48, 51, 53, 54, 68, 72, 78, 86, 110, 131, 146, 157, 167, 211, 220, 256, 256, 761, 842], "q = (1/2, 1/2, 1/2)": [45, 49, 54, 63, 63, 70, 71, 72, 89, 94, 96, 140, 145, 165, 168, 205, 233, 240, 277, 727, 816], "q = (1/2, 1/2, 0)": [49, 50, 55, 56, 65, 70, 71, 74, 90, 92, 97, 135, 145, 170, 170, 204, 233, 240, 278, 728, 816]}, "dispersion_cm-1": {"(ζ, 0, 0)": {"ζ = 0": [0, 0, 0, 50, 56, 63, 71, 74, 81, 107, 108, 131, 146, 154, 166, 205, 221, 255, 260, 751, 854], "ζ = 1/4*": [9, 12, 17, 50, 57, 62, 68, 73, 81, 105, 109, 131, 146, 154, 166, 206, 221, 255, 260, 752, 852], "ζ = 1/2*": [18, 23, 34, 51, 59, 60, 63, 71, 80, 100, 110, 131, 146, 155, 166, 207, 221, 255, 258, 756, 848], "ζ = 3/4*": [26, 33, 47, 50, 54, 57, 65, 70, 79, 92, 110, 131, 146, 156, 167, 209, 221, 255, 257, 760, 844], "ζ = 1": [30, 39, 48, 51, 53, 54, 68, 72, 78, 86, 110, 131, 146, 157, 167, 211, 220, 256, 256, 761, 842]}, "(0, ζ, 0)": {"ζ = 0": [0, 0, 0, 50, 56, 65, 71, 73, 81, 85, 108, 131, 154, 165, 194, 205, 221, 259, 280, 751, 814], "ζ = 1/4*": [30, 36, 53, 60, 62, 69, 69, 80, 81, 86, 94, 133, 150, 157, 191, 204, 227, 250, 281, 739, 814], "ζ = 1/2*": [42, 55, 59, 60, 63, 65, 69, 75, 92, 93, 96, 135, 145, 170, 170, 205, 232, 240, 278, 728, 816], "ζ = 3/4*": [36, 48, 53, 58, 60, 66, 72, 78, 82, 88, 95, 134, 150, 157, 179, 208, 231, 247, 268, 738, 826], "ζ = 1": [30, 39, 48, 51, 53, 54, 68, 72, 78, 86, 110, 131, 146, 157, 167, 211, 220, 256, 256, 761, 842]}, "(0, 0, ζ)": {"ζ = 0": [0, 0, 0, 50, 56, 63, 71, 81, 82, 88, 108, 131, 146, 154, 177, 205, 221, 255, 273, 751, 817], "ζ = 1/8*": [7, 10, 16, 50, 56, 62, 70, 79, 83, 88, 108, 131, 146, 154, 176, 205, 221, 255, 273, 752, 817], "ζ = 1/4*": [14, 20, 32, 50, 54, 60, 67, 76, 82, 87, 109, 132, 146, 156, 175, 205, 221, 255, 273, 755, 816], "ζ = 3/8*": [19, 28, 44, 50, 53, 57, 63, 71, 81, 88, 109, 132, 146, 158, 173, 205, 221, 255, 273, 758, 815], "ζ = 1/2": [21, 31, 50, 51, 52, 56, 61, 68, 80, 88, 109, 132, 146, 159, 173, 205, 221, 255, 273, 759, 815]}}, "density_of_states": {"bin_width_cm-1": 50, "percent_of_modes": [11, 40, 9, 12, 12, 7, 0, 0, 0, 0, 0, 0, 0, 0, 4, 1, 5, 0]}, "mean_frequency_cm-1": 184, "mean_frequency_by_element_cm-1": {"Cs": 63, "U": 131, "O": 395, "Se": 119}, "debye_temperature_of_the_mean_frequency_K": 353, "widest_gap_cm-1": 446, "branch_groups": [{"branches": 11, "range_cm-1": [0, 110], "kinetic_energy_percent": {"Cs": 54, "Se": 24, "U": 19}}, {"branches": 4, "range_cm-1": [131, 194], "kinetic_energy_percent": {"Se": 81, "U": 16}}, {"branches": 1, "range_cm-1": [204, 212], "kinetic_energy_percent": {"O": 95}}, {"branches": 1, "range_cm-1": [220, 233], "kinetic_energy_percent": {"O": 95}}, {"branches": 2, "range_cm-1": [240, 280], "kinetic_energy_percent": {"O": 89}}, {"branches": 1, "range_cm-1": [726, 761], "kinetic_energy_percent": {"O": 100}}, {"branches": 1, "range_cm-1": [813, 855], "kinetic_energy_percent": {"O": 87, "U": 13}}], "zero_point_energy_meV_per_atom": 34.2, "vibrational_free_energy_meV_per_atom": {"50 K": 33, "100 K": 26, "200 K": 0, "298 K": -36, "600 K": -189, "1000 K": -449}, "vibrational_entropy_J_per_K_mol_atoms": {"50 K": 7.7, "100 K": 17.6, "200 K": 31.0, "298 K": 39.7, "600 K": 56.1, "1000 K": 68.6}, "isochoric_heat_capacity_J_per_K_mol_atoms": {"50 K": 11.1, "100 K": 17.2, "200 K": 21.1, "298 K": 22.6, "600 K": 24.1, "1000 K": 24.6}, "isochoric_specific_heat_at_298_K_J_per_g_K": 0.228, "mean_on_site_force_constant_N_per_m": {"Cs": 34, "U": 589, "O": 212, "Se": 77}, "rms_displacement_along_one_axis_at_298_K_Å": {"Cs": 0.138, "U": 0.1, "O": 0.132, "Se": 0.124}, "rms_displacement_along_one_axis_at_0_K_Å": {"Cs": 0.047, "U": 0.032, "O": 0.066, "Se": 0.048}, "rms_displacement_by_axis_at_298_K_Å": {"Cs": {"a": 0.132, "b": 0.142, "c": 0.143}, "U": {"a": 0.103, "b": 0.088, "c": 0.11}, "O": {"a": 0.113, "b": 0.133, "c": 0.149}, "Se": {"a": 0.146, "b": 0.106, "c": 0.113}}}, "structure": {"cell": {"a": 13.687, "b": 4.272, "c": 8.036, "beta": 119.86}, "sites": [["Cs", "4i", 0.1784, 0, 0.7001], ["U", "2a", 0, 0, 0], ["O", "4i", 0.1475, 0, 0.0634], ["Se", "4i", 0.4581, 0, 0.7366]], "relaxed_in": "r²SCAN+rVV10", "starting_structure": "a guess, made by putting other elements into another crystal's structure, and relaxing or resizing it with learned potentials"}, "ground_state": {"method": "r²SCAN+rVV10", "program": "dft", "energy_above_hull_meV_per_atom": 0, "magnetic_order": "none"}, "notes_on_the_results": {"notes": ["The zone's boundary is listed only where a wave doubles the cell. The softest mode there has 38% of its kinetic energy on U, 33% on Cs and 24% on Se, and moves the atoms mostly along a."]}, "run_times": {"this_property": ["r²SCAN+rVV10 single point, 17 runs (7 atoms, 128 k-points): 32 to 94 s each on 4 vCPUs (Intel Xeon), summing to 16 min.", "r²SCAN+rVV10 single point, 48 runs (14 atoms, 64 k-points): 12 to 37 s each on 16 vCPUs, summing to 20 min.", "r²SCAN DFPT permittivity and Born charges with their ground state (7 atoms, 120 k-points, 160-point k-mesh for the field's response in a reduced basis, 256-point k-mesh for the sum of the electric susceptibility): 89 s on 16 vCPUs (AMD EPYC).", "phonopy, phonon spectrum and thermal properties from given force constants (7 atoms): 4 s on 4 vCPUs (AMD EPYC).", "phonopy, phonon density of states from given force constants (7 atoms): 3 s on 4 vCPUs (AMD EPYC).", "phonopy, phonon dispersion from given force constants (7 atoms): 2 s on 4 vCPUs (AMD EPYC).", "Together these used 6.8 vCPU-hours."]}}